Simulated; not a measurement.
{"film": "amorphous InGaZnO₄ (cooled at 3 K/ps)", "defect": "one added O", "method": "Plane-wave PAW DFT in our DFT code, at the one k-point (¼, ¼, ¼) and at the film's own fixed lattice. r²SCAN found the structures, with the middle of a smooth cutoff at 330 eV in the searches and then at 540 eV. HSE06, DD-PBE0 and HISS are single points at those structures, at 510 eV. DD-PBE0 has 1/ε∞ = 0.275 of exact exchange, by the film's calculated ε∞, and HISS is a double range-separated hybrid. An even number of electrons was relaxed without spin, and then tested for a lower magnetic state in r²SCAN, but in the hybrids only at a peroxide's saddles with a narrow gap. \"HSE06, relaxed\" is no single point, but has each structure converged again in HSE06. At each charge DFT relaxed starting structures about the site. Where a first round of those gave a form of the wanted sort, with an even number of electrons, a learned potential proposed more. The lowest form of that sort was taken, which needn't be the lowest in the cell. Where hops were searched, it then settled, step by step, into any lower minimum that it reaches with its charge kept, either over less than 0.2 eV or, if that minimum is no hop away, by a way no higher than its lowest hop. The film wasn't annealed about it. At −2 the added O is an oxide ion like the rest, and is taken to be the one that is left over when all O are matched to the perfect film's sites by the least movement. At 0 two O are bonded, as a peroxide. The first starts lay within about 3.5 Å of the chosen O, and were followed wherever they relaxed to. The charge −1, which has one hole within 4.2 Å of the added O, was searched from their forms. A single hole counts as trapped if two atoms have at least 0.45 of its spin in r²SCAN, by Hirshfeld's moments. r²SCAN tends to spread a hole, and to distort the film too little about it. It may find none where a hybrid would, and the hybrids' single points may bind one too weakly. That, or a missed form, would make the correlation energy U too low. So a hole was also relaxed in HSE06 directly, with the metals pushed back from one O near the defect, and the spin set there. It began from r²SCAN's lowest minimum, or from the form with no hole, and r²SCAN's starts may include its result. In \"HSE06, relaxed\", levels and comparisons between sites take the lower of the two forms, unless that hole went over 4.2 Å away. Where it's over 0.1 eV the lower, those comparisons leave out the other methods' values that involve this charge, as a film's means always do. They leave out those values in every method where HSE06's hole didn't stay at the defect, and r²SCAN's lies over 0.2 eV above one that spread or went elsewhere. A hop moves the defect by over 1.5 Å, or changes which anions are bonded to each other. It keeps its charge all the way, and in r²SCAN has a barrier back of at least 0.15 eV. Ways on which the charge leaves for a band weren't aimed at, and don't count. An oxide ion often moves by pushing on the next, so any O within 3 Å of it may make that move. But where the spare's own place moves no more than 1.5 Å, it's called a rearrangement, and isn't ranked among the ion's hops. A peroxide's paths were searched without spin, so a lower one on which its two holes part would be missed. A hop's barrier is r²SCAN's highest saddle over the start, with no zero-point energy or correction for images. Where it has several, those within 0.1 eV of that one were tested too, and some lower ones, as where its prefactor is large. So was every saddle at which a peroxide's bond is over 1.6 Å long, or shared with a third O, as the hybrids raise those. Its rate adds the waiting time over any of them that lengthens the wait by a quarter or more in some method. An untested one may still be the slowest. A rate is along that one way, and counts no time in any minimum but the start. A hop's end may fall further. A single hop may be undone, so these aren't the activation energies of diffusion. Rates are from harmonic transition-state theory with quantum modes and no thermal expansion, times Skodje and Truhlar's tunnelling factor for a parabolic barrier. A prefactor is one saddle's rate divided by exp(−barrier/kT), so it includes the zero-point energy, which the barrier leaves out. Every method's rate has r²SCAN's prefactor, in which any other mode within 15 cm⁻¹ of zero counts as 15. A hop is a site's lowest of its sort in r²SCAN, even where the defect would sooner ionise. A site has no value where none of that sort was converged, and may have none where its search suggests a lower one, so those that have one needn't be typical. Nor has it one in a method in which the hop is shallow, with a filled level at its start or a counted saddle over the conduction edge or within 0.3 eV of it. Of a site's hops that end with the same sort of bonds among anions, only the lowest counts, and none does where a lower way was left unjoined. Two sites that lead to one form and hop count once. Each quantity is over the sites that have it in all the methods shown, if there are at least four, and a method that lacks over a fifth of its sites isn't shown. Any groups are by the metals about the defect's anion at the start.", "film's_making": "The film is modelled by 8 cubic, periodic and stoichiometric cells of 168 atoms, with no surface and no hydrogen of their own. A learned potential cooled each from a melt, at 3 K/ps from 1,900 to 700 K, at no pressure. r²SCAN relaxed the cells to zero pressure, though a cube keeps a shear stress of about 1 GPa, and aged them: it put a vacancy (neutral, and +2) or a proton at each O, or a hydride beside each metal atom, relaxed, undid that and relaxed again, and kept any form that was over 0.04 eV lower with no O–O or metal–metal bond. A wider search can still find lower ones. A sputtered or ALD film isn't made so, and its structure may differ.", "known_errors": {"hops": "At 14 sites of seven such defects in two compositions, r²SCAN's search was repeated with about twice the starts and paths. Two, of F and Cl in an O's place, found lower starts and hadn't ended. Of the others' 14 lowest barriers, eight stayed within 0.05 eV, and six fell, by 3 to 23%, so a lower hop is often missed. Converged again in cells four times as large, in r²SCAN at the lower cutoff, 13 barriers moved by 0.06 eV (root mean square; 4% of their mean), and one of them by about 20%. Another, which moves 26 atoms, didn't converge there. At the same structures, 94 r²SCAN barriers, none of them O₂'s, differed in VASP by 0.05 eV (root mean square; 4% of their mean), and the oxide ion's by 9%. Against the RPA at the same structures, 131 barriers of F, Cl, N₂ and the oxide ion differed by 8% in r²SCAN, 4% in HSE06, 5% in DD-PBE0 and 14% in HISS (root mean squares, over their mean of 1.3 eV). But 31 of a peroxide were on average 5% under the RPA's in r²SCAN, and 28% over it in HSE06, 33% in DD-PBE0 and 55% in HISS. These defects' prefactors weren't tested, and nor was the harmonic approximation."}, "lab_check": {"hops": "We know of no measured barrier or rate that is surely this defect's, so these values are unchecked."}, "density_g/cm³": 5.88, "sites": "16 in 8 cells, each an O that was chosen at random, apart from its cell's others", "of_which_are_in_a_lower_form_of_their_cell,_to_which_the_defect_led,_and_needn't_be_typical": 2, "sites_at_which_a_hop_was_found,_by_charge": {"−2": 16, "0": 16}, "the barrier of the lowest hop found at charge −2 (the spare oxide ion moves on), in eV": {"sites": 16, "mean": {"r²SCAN": 0.7, "HSE06": 0.71, "DD-PBE0": 0.72, "HISS": 0.75, "HSE06, relaxed": 0.72}, "standard_deviation": {"r²SCAN": 0.26, "HSE06": 0.27, "DD-PBE0": 0.27, "HISS": 0.29, "HSE06, relaxed": 0.27}, "least": {"r²SCAN": 0.24, "HSE06": 0.26, "DD-PBE0": 0.26, "HISS": 0.31, "HSE06, relaxed": 0.26}, "most": {"r²SCAN": 1.34, "HSE06": 1.35, "DD-PBE0": 1.35, "HISS": 1.36, "HSE06, relaxed": 1.36}, "note": "At 2 of them, in some method and with electrons at the conduction edge, the defect may sooner change its charge."}, "log10 of the rate per second of the lowest hop found at charge −2 (the spare oxide ion moves on), at 100 °C": {"sites": 15, "mean": {"r²SCAN": 3.4, "HSE06": 3.3, "DD-PBE0": 3.2, "HISS": 2.8, "HSE06, relaxed": 3.2}, "standard_deviation": {"r²SCAN": 3.6, "HSE06": 3.4, "DD-PBE0": 3.3, "HISS": 3.3, "HSE06, relaxed": 3.4}}, "log10 of the rate per second of the lowest hop found at charge −2 (the spare oxide ion moves on), at 250 °C": {"sites": 15, "mean": {"r²SCAN": 6.0, "HSE06": 6.0, "DD-PBE0": 5.9, "HISS": 5.6, "HSE06, relaxed": 5.9}, "standard_deviation": {"r²SCAN": 2.5, "HSE06": 2.3, "DD-PBE0": 2.3, "HISS": 2.2, "HSE06, relaxed": 2.4}}, "log10 of the rate per second of the lowest hop found at charge −2 (the spare oxide ion moves on), at 400 °C": {"sites": 15, "mean": {"r²SCAN": 7.5, "HSE06": 7.5, "DD-PBE0": 7.4, "HISS": 7.2, "HSE06, relaxed": 7.4}, "standard_deviation": {"r²SCAN": 1.9, "HSE06": 1.8, "DD-PBE0": 1.7, "HISS": 1.7, "HSE06, relaxed": 1.8}}, "the barrier of the lowest hop found at charge 0 (the O–O bond passes to another pair of O), in eV": {"sites": 16, "mean": {"r²SCAN": 0.94, "HSE06": 1.33, "DD-PBE0": 1.39, "HISS": 1.64, "HSE06, relaxed": 1.33}, "standard_deviation": {"r²SCAN": 0.25, "HSE06": 0.26, "DD-PBE0": 0.27, "HISS": 0.3, "HSE06, relaxed": 0.26}, "least": {"r²SCAN": 0.39, "HSE06": 0.76, "DD-PBE0": 0.8, "HISS": 0.99, "HSE06, relaxed": 0.78}, "most": {"r²SCAN": 1.47, "HSE06": 1.85, "DD-PBE0": 1.9, "HISS": 2.08, "HSE06, relaxed": 1.86}, "note": "At 16 of them, in some method and with electrons at the conduction edge, the defect may sooner change its charge."}, "log10 of the rate per second of the lowest hop found at charge 0 (the O–O bond passes to another pair of O), at 100 °C": {"sites": 16, "mean": {"r²SCAN": 0.7, "HSE06": -4.6, "DD-PBE0": -5.4, "HISS": -8.8, "HSE06, relaxed": -4.6}, "standard_deviation": {"r²SCAN": 3.4, "HSE06": 3.5, "DD-PBE0": 3.5, "HISS": 3.9, "HSE06, relaxed": 3.5}}, "log10 of the rate per second of the lowest hop found at charge 0 (the O–O bond passes to another pair of O), at 250 °C": {"sites": 16, "mean": {"r²SCAN": 4.3, "HSE06": 0.5, "DD-PBE0": -0.1, "HISS": -2.5, "HSE06, relaxed": 0.5}, "standard_deviation": {"r²SCAN": 2.4, "HSE06": 2.5, "DD-PBE0": 2.5, "HISS": 2.7, "HSE06, relaxed": 2.5}}, "log10 of the rate per second of the lowest hop found at charge 0 (the O–O bond passes to another pair of O), at 400 °C": {"sites": 16, "mean": {"r²SCAN": 6.3, "HSE06": 3.3, "DD-PBE0": 2.9, "HISS": 1.0, "HSE06, relaxed": 3.3}, "standard_deviation": {"r²SCAN": 1.9, "HSE06": 1.9, "DD-PBE0": 2.0, "HISS": 2.1, "HSE06, relaxed": 1.9}}}